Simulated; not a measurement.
{"material": "Pnma LaGaO₃(100) on Ia-3 La₂O₃(110)", "family": "junctions of semiconductors and insulators", "design": {"substrate": "La2O3 Ia-3", "film": "LaGaO3", "fit": 1}, "method": "One abrupt interface between two stoichiometric slabs in vacuum, at 0 K, with the film strained to the substrate. Indices are on the axes of each space group's standard setting. Each crystal was relaxed beforehand in r²SCAN+rVV10 in VASP. The learned potential PET-MAD ranked its faces and endings, and with D3 chose the arrangement, and but for magnetic metals and some other magnets set the film's thinning and inner displacements and each slab's far face, which DFT holds as they are. r²SCAN+rVV10 in our DFT code (PAW, 480 eV, dipole correction) relaxed up to 6 Å on each side of the interface, and the same atoms of each slab alone, for up to three pairs of endings. The values are those of the pair with the highest work of separation less the cost of its two cuts, which is the potential's less what the bare slabs gain in DFT. Band edges are those of the unstrained bulk crystals in HSE06, plus any spin–orbit shift from r²SCAN in VASP, lined up by the atoms' potentials in each slab's middle, and followed to the interface along any field there.", "check_against_measurements": {"summary": "The valence offsets were compared with published measurements on 103 pairs, whatever face was measured, and the conduction offsets on 40, many of them derived from measured gaps. They were 0.91 and 0.93 eV off (root mean square). Half of the valence offsets were within 0.38 eV, but 19 missed by over 1 eV, and the worst by 3.9 eV. Sorted afterwards, those with a face that is said to be made neutral by a partly filled plane, or with a warning of a field, did no better than predicting no change, and those with a gap of over 6 eV were about 1.2 eV off. The work and the dipole are unchecked. About a fifth of the library was added after this comparison: most of its magnets, ordered alloys and semimetals, every crystal of over 24 atoms, and those with Pr, Nd or a noble gas.", "properties": {"valence offset": {"bar": "missed, with a mean error in a change of 0.92 eV, against a bar of 0.35 and 1.76 for predicting no change", "least_change_taken_as_resolved": "0.95 eV"}, "conduction offset": {"bar": "missed, with a mean error in a change of 0.70 eV, against a bar of 0.35 and 1.42 for predicting no change", "least_change_taken_as_resolved": "0.95 eV"}}}, "warnings": ["Only those faces of La₂O₃ that have small cells were tried, so it may have one of lower energy.", "Nothing tests how far the two crystals would react in time, or whether this interface could be grown. Other faces, endings or oxygen contents can give very different values."], "caution": "Some of these results are doubtful; see the notes after them.", "substrate": {"formula": "La2O3", "space_group": "Ia-3", "lattice_lengths_A": [11.335, 11.335, 11.335], "face": "(110)", "cells_in_the_ending": 1, "outer_planes_before_relaxing": "LaO₃, La₃O₃ at 0.4 Å, La₃O₄ at 2.2 Å, LaO₂ at 2.5 Å", "on_the_relaxed_bare_face": "each element's outermost atom lies at a depth of 0.0 Å for O and 0.1 Å for La", "hse06_gap_eV": 4.91, "r2scan_rvv10_gap_without_spin_orbit_coupling_eV": 3.78, "spin_orbit_coupling_included": true, "bare_ionisation_energy_eV": 5.17, "bare_electron_affinity_eV": 0.26}, "film": {"formula": "LaGaO3", "space_group": "Pnma", "lattice_lengths_A": [5.491, 7.771, 5.51], "face": "(100)", "cells_in_the_ending": 1, "outer_planes_before_relaxing": "O₂, La₂Ga₂O₂ at 1.5 Å, O₄ at 2.9 Å (the cut goes through a plane of O₄, and leaves it partly filled, with O₂)", "on_the_relaxed_bare_face": "each element's outermost atom lies at a depth of 0.0 Å for O, 0.9 Å for Ga and 0.9 Å for La", "note": "The lattice lengths are the unstrained crystal's, and the bare levels the strained film's.", "hse06_gap_eV": 5.5, "r2scan_rvv10_gap_without_spin_orbit_coupling_eV": 4.46, "spin_orbit_coupling_included": true, "bare_ionisation_energy_eV": 7.51, "bare_electron_affinity_eV": 2.01}, "fit": "2 cells of LaGaO₃(100) on 1 of La₂O₃(110), with [011] along [1-1-1], in 90.8 Å² and 240 atoms; the film is strained by +3.1% and +2.9% in the plane and −2.1% along its normal", "values": {"valence_offset_eV": -0.3, "conduction_offset_eV": 0.3, "work_of_separation_J_per_m2": 1.7, "shortest_distance_across_A": 2.01, "interface_dipole_eV": 2.05, "alignment": "straddling (type I), with the lower conduction edge in La₂O₃ and the higher valence edge in La₂O₃"}, "standard_errors": {}, "definitions": {"valence_offset_eV": "The film's valence edge less the substrate's.", "conduction_offset_eV": "The film's conduction edge less the substrate's.", "work_of_separation_J_per_m2": "The energy to part the interface into two relaxed slabs, with the film still strained.", "shortest_distance_across_A": "The shortest distance between an atom of the substrate and one of the film.", "interface_dipole_eV": "How far joining raises the film's levels against the substrate's, from where a common vacuum level puts them."}, "search": ["the learned potential PET-MAD, with D3's dispersion, relaxed 128 placings of 4 pairs of endings, and has a work of separation of 1.72 J/m² for this one", "La₂O₃ ends, before relaxing and in one cell of its face, in LaO₃, La₃O₃ at 0.4 Å, La₃O₄ at 2.2 Å, LaO₂ at 2.5 Å", "LaGaO₃ ends, before relaxing and in one cell of its face, in O₂, La₂Ga₂O₂ at 1.5 Å, O₄ at 2.9 Å (the cut goes through a plane of O₄, and leaves it partly filled, with O₂)"], "other_endings": ["in the same DFT with La₂O₃ ending in La₃O₄, LaO₂ at 0.4 Å, LaO₃ at 2.0 Å, La₃O₃ at 2.4 Å and LaGaO₃ ending in O₂, La₂Ga₂O₂ at 1.2 Å, O₄ at 2.6 Å (the cut goes through a plane of O₄, and leaves it partly filled, with O₂), which ranks 0.30 J/m² behind: valence offset −0.48 eV, conduction offset +0.11 eV, dipole +1.93 eV and work of separation 1.38 J/m², with a bare ionisation energy of 5.04 eV for La₂O₃, a bare ionisation energy of 7.46 eV for LaGaO₃ and O–La nearest across (its joined cell's furthest atom, of O, moved 1.29 Å; less sure, for a rearranged joined cell)", "in the same DFT with LaGaO₃ ending in O₂, La₂Ga₂O₂ at 1.2 Å, O₄ at 2.6 Å (the cut goes through a plane of O₄, and leaves it partly filled, with O₂), which ranks 0.37 J/m² behind: valence offset −0.65 eV, conduction offset −0.06 eV, dipole +1.64 eV and work of separation 1.31 J/m², with a bare ionisation energy of 7.46 eV for LaGaO₃ and La–O nearest across (its joined cell's furthest atom, of La, moved 0.75 Å)"], "bonding": "shortest distance across 2.01 Å (Ga–O, the film's atom first); contacts within 1.17 times their covalent radii and 0.7 Å of both atoms' shortest: Ga–O 4.4 per nm² at 2.01–2.06 Å, La–O 3.3 per nm² at 2.28–2.70 Å, O–La 16.5 per nm² at 2.44–3.06 Å", "structure": {"cell_A": [[9.816, 0.0, 0.0], [-3.272, 9.255, 0.0], [0.0, 0.0, 50.4]], "symbols": "La O O O La La O O O La O La O O La La O O La O La O O O La La O O O La O La O O La La O O La O La O O O La La O O O La O La O O La La O O La O La O O O La La O O O La O La O O La La O O La O La O O O La La O O O La O La O O La La O O La O O O La O Ga Ga O La O O O O La O Ga Ga O La O O O O La O Ga Ga O La O O O O La O Ga Ga O La O O O O La O Ga Ga O La O O O O La O Ga Ga O La O O O O La O Ga Ga O La O O O O La O Ga Ga O La O O O O La O Ga Ga O La O O O O La O Ga Ga O La O O O O La O Ga Ga O La O O O O La O Ga Ga O La O O O O La O Ga Ga O La O O O O La O Ga Ga O La O O", "substrate_atoms": 100, "positions_from_the_learned_potential_A": [[1.87, 5.61, 6.54], [5.87, 8.56, 6.64], [5.57, 0.93, 6.59], [4.21, 5.54, 6.72], [4.71, 3.2, 6.78], [-1.84, 7.83, 6.75], [6.94, 3.51, 7.04], [2.18, 3.46, 6.95], [-0.43, 5.98, 6.83], [7.86, 1.27, 6.94], [-0.83, 9.18, 8.26], [4.75, 7.07, 8.34], [2.24, 6.88, 8.42], [-0.58, 2.4, 8.57], [-1.57, 4.6, 8.56], [1.6, 9.25, 8.61], [7.16, 6.83, 8.66], [4.27, 2.35, 8.89], [1.77, 2.19, 8.88], [7.27, 0.12, 8.91], [-1.45, 7.96, 10.45], [7.11, 3.47, 10.49], [4.34, 5.98, 10.48], [-0.54, 5.66, 10.6], [1.82, 6.04, 10.65], [8.34, 1.43, 10.65], [2.22, 3.69, 10.72], [0.87, 8.36, 10.79], [0.89, 0.88, 10.8], [4.74, 3.62, 10.86], [4.17, 9.25, 12.33], [7.99, 4.76, 12.4], [-2.49, 7.17, 12.42], [4.06, 2.02, 12.54], [4.91, 6.94, 12.63], [1.64, 2.31, 12.63], [-0.78, 2.61, 12.72], [2.49, 6.72, 12.84], [1.82, 9.12, 12.86], [5.65, 4.64, 12.93], [8.37, 1.02, 14.41], [2.38, 3.73, 14.48], [-0.9, 5.52, 14.49], [1.04, 0.95, 14.57], [-1.82, 7.83, 14.64], [4.72, 3.21, 14.64], [0.55, 8.24, 14.7], [5.5, 7.94, 14.78], [5.99, 1.17, 14.79], [1.45, 5.92, 14.86], [5.76, 4.56, 16.34], [1.45, 2.45, 16.41], [8.77, 2.27, 16.43], [2.72, 7.07, 16.55], [4.91, 0.0, 16.64], [-1.64, 4.63, 16.64], [3.82, 2.18, 16.73], [-2.23, 6.98, 16.85], [5.09, 6.81, 16.87], [0.78, 4.7, 16.94], [5.09, 3.34, 18.42], [0.55, 8.09, 18.49], [1.04, 1.32, 18.5], [5.99, 1.01, 18.58], [8.37, 1.42, 18.64], [1.82, 6.05, 18.64], [5.5, 8.3, 18.71], [7.44, 3.73, 18.79], [4.17, 5.53, 18.8], [-1.82, 8.23, 18.87], [0.91, 4.62, 20.38], [4.72, 0.13, 20.46], [4.18, 2.56, 20.49], [7.3, 6.72, 20.66], [1.74, 2.34, 20.6], [4.83, 7.07, 20.67], [2.4, 7.09, 20.66], [-0.68, 2.06, 20.91], [-1.43, 4.56, 20.75], [-0.98, 9.21, 20.74], [1.83, 5.7, 22.5], [5.95, 8.39, 22.77], [3.05, 9.2, 22.18], [4.28, 5.6, 22.47], [4.73, 3.23, 22.88], [-1.62, 8.05, 22.61], [7.13, 3.64, 22.45], [2.25, 3.5, 22.71], [-0.53, 6.01, 22.83], [7.99, 1.24, 22.95], [3.37, 0.92, 22.87], [4.93, 6.86, 24.32], [2.48, 6.92, 24.94], [8.91, 2.39, 24.98], [8.12, 4.61, 24.33], [1.6, 9.13, 24.2], [7.18, 6.86, 25.35], [3.56, 2.48, 25.45], [1.63, 2.03, 24.33], [6.06, 1.81, 24.26], [-2.13, 7.34, 43.86], [2.13, 6.57, 43.82], [-3.21, 9.18, 42.89], [4.86, 0.08, 42.84], [6.74, 5.97, 42.97], [2.89, 7.89, 42.82], [4.92, 6.22, 42.94], [-0.04, 6.75, 42.75], [4.24, 8.94, 42.09], [6.99, 6.77, 41.29], [2.23, 7.07, 41.2], [-0.71, 8.69, 41.4], [4.82, 6.77, 40.27], [6.24, 1.66, 40.14], [4.78, 3.21, 40.1], [1.53, 5.63, 40.06], [3.32, 4.74, 40.2], [1.37, 9.08, 40.07], [4.17, 8.72, 38.98], [6.91, 6.86, 38.81], [2.0, 6.78, 38.6], [-0.8, 8.77, 38.6], [6.39, 9.05, 37.51], [4.99, 0.12, 37.46], [6.41, 5.6, 37.41], [3.14, 7.91, 37.42], [4.57, 6.44, 37.37], [-0.11, 6.77, 37.32], [4.28, 9.04, 36.23], [7.08, 7.05, 36.22], [2.17, 7.05, 35.92], [-0.62, 9.04, 35.91], [4.8, 6.77, 34.82], [6.2, 1.81, 34.77], [4.78, 3.28, 34.73], [1.51, 5.6, 34.73], [3.36, 4.75, 34.68], [1.48, 9.05, 34.64], [4.11, 8.77, 33.54], [6.91, 6.78, 33.54], [2.0, 6.78, 33.22], [-0.8, 8.77, 33.23], [6.39, 9.05, 32.13], [4.99, 0.12, 32.08], [6.41, 5.6, 32.04], [3.14, 7.91, 32.04], [4.57, 6.44, 31.99], [-0.11, 6.77, 31.95], [4.29, 9.03, 30.85], [7.07, 7.03, 30.83], [2.2, 7.06, 30.51], [-0.61, 8.99, 30.58], [4.8, 6.77, 29.45], [6.2, 1.83, 29.44], [4.77, 3.3, 29.34], [1.5, 5.6, 29.34], [3.36, 4.77, 29.29], [1.53, 9.08, 29.28], [4.08, 8.76, 28.19], [7.0, 6.86, 28.08], [1.93, 6.8, 27.76], [-0.71, 8.8, 27.96], [6.35, 9.02, 26.83], [5.02, 0.14, 26.7], [6.36, 5.59, 26.69], [3.17, 7.89, 26.65], [4.57, 6.44, 26.83], [-0.29, 6.88, 26.68], [4.35, 8.93, 25.46], [-0.72, 8.98, 25.27], [4.41, 2.71, 43.86], [8.67, 1.95, 43.82], [3.34, 4.55, 42.89], [8.14, 4.71, 42.84], [3.47, 1.35, 42.97], [-0.38, 3.26, 42.82], [1.65, 1.6, 42.94], [6.5, 2.12, 42.75], [0.97, 4.31, 42.09], [3.72, 2.14, 41.29], [8.78, 2.44, 41.2], [5.84, 4.07, 41.4], [1.55, 2.15, 40.27], [-0.3, 6.29, 40.14], [-1.76, 7.84, 40.1], [8.08, 1.0, 40.06], [0.04, 0.11, 40.2], [7.91, 4.46, 40.07], [0.9, 4.1, 38.98], [3.64, 2.24, 38.81], [8.54, 2.15, 38.6], [5.74, 4.14, 38.6], [3.12, 4.42, 37.51], [-1.55, 4.75, 37.46], [3.14, 0.97, 37.41], [-0.13, 3.28, 37.42], [1.29, 1.81, 37.37], [6.44, 2.14, 37.32], [1.01, 4.41, 36.23], [3.81, 2.42, 36.22], [8.72, 2.43, 35.92], [5.92, 4.41, 35.91], [1.53, 2.14, 34.82], [-0.34, 6.44, 34.77], [-1.77, 7.91, 34.73], [8.05, 0.97, 34.73], [0.09, 0.12, 34.68], [8.03, 4.42, 34.64], [0.84, 4.14, 33.54], [3.63, 2.15, 33.54], [8.54, 2.15, 33.22], [5.74, 4.14, 33.23], [3.12, 4.42, 32.13], [-1.55, 4.75, 32.08], [3.14, 0.97, 32.04], [-0.13, 3.28, 32.04], [1.29, 1.81, 31.99], [6.44, 2.14, 31.95], [1.02, 4.42, 30.85], [3.8, 2.42, 30.83], [8.74, 2.42, 30.52], [5.92, 4.4, 30.55], [1.54, 2.15, 29.45], [-0.35, 6.42, 29.36], [-1.76, 7.92, 29.4], [8.03, 0.98, 29.34], [0.09, 0.12, 29.31], [8.03, 4.39, 29.27], [0.85, 4.12, 28.17], [3.67, 2.18, 28.15], [8.51, 2.11, 27.79], [5.8, 4.16, 27.89], [3.0, 4.49, 26.72], [-1.55, 4.7, 26.78], [3.13, 0.98, 26.71], [-0.09, 3.23, 26.66], [1.23, 1.72, 26.82], [6.39, 2.21, 26.48], [0.97, 4.28, 25.42], [5.8, 4.55, 25.12]], "relaxed_positions_A": [[1.87, 5.61, 6.54], [5.87, 8.56, 6.64], [5.57, 0.93, 6.59], [4.21, 5.54, 6.72], [4.71, 3.2, 6.78], [-1.84, 7.83, 6.75], [6.94, 3.51, 7.04], [2.18, 3.46, 6.95], [-0.43, 5.98, 6.83], [7.86, 1.27, 6.94], [-0.83, 9.18, 8.26], [4.75, 7.07, 8.34], [2.24, 6.88, 8.42], [-0.58, 2.4, 8.57], [-1.57, 4.6, 8.56], [1.6, 9.25, 8.61], [7.16, 6.83, 8.66], [4.27, 2.35, 8.89], [1.77, 2.19, 8.88], [7.27, 0.12, 8.91], [-1.45, 7.96, 10.45], [7.11, 3.47, 10.49], [4.34, 5.98, 10.48], [-0.54, 5.66, 10.6], [1.82, 6.04, 10.65], [8.34, 1.43, 10.65], [2.22, 3.69, 10.72], [0.87, 8.36, 10.79], [0.89, 0.88, 10.8], [4.74, 3.62, 10.86], [4.17, 9.25, 12.33], [7.99, 4.76, 12.4], [-2.49, 7.17, 12.42], [4.06, 2.02, 12.54], [4.91, 6.94, 12.63], [1.64, 2.31, 12.63], [-0.78, 2.61, 12.72], [2.49, 6.72, 12.84], [1.82, 9.12, 12.86], [5.65, 4.64, 12.93], [8.37, 1.02, 14.41], [2.38, 3.73, 14.48], [-0.9, 5.52, 14.49], [1.04, 0.95, 14.57], [-1.82, 7.83, 14.64], [4.72, 3.21, 14.64], [0.55, 8.24, 14.7], [5.5, 7.94, 14.78], [5.99, 1.17, 14.79], [1.45, 5.92, 14.86], [5.76, 4.56, 16.34], [1.45, 2.45, 16.41], [8.77, 2.27, 16.43], [2.72, 7.07, 16.55], [4.91, 0.0, 16.64], [-1.64, 4.63, 16.64], [3.82, 2.18, 16.73], [-2.23, 6.98, 16.85], [5.09, 6.81, 16.87], [0.78, 4.7, 16.94], [5.09, 3.34, 18.42], [0.55, 8.09, 18.49], [1.04, 1.32, 18.5], [5.99, 1.01, 18.58], [8.37, 1.42, 18.64], [1.82, 6.05, 18.64], [5.5, 8.3, 18.71], [7.44, 3.73, 18.79], [4.17, 5.53, 18.8], [-1.82, 8.23, 18.87], [0.9, 4.63, 20.41], [4.72, 0.13, 20.44], [4.19, 2.56, 20.51], [7.3, 6.72, 20.68], [1.73, 2.33, 20.62], [4.83, 7.06, 20.66], [2.4, 7.1, 20.67], [-0.69, 2.06, 20.94], [-1.44, 4.55, 20.76], [-0.97, 9.21, 20.74], [1.8, 5.7, 22.48], [5.94, 8.38, 22.81], [3.0, 9.23, 22.23], [4.26, 5.6, 22.51], [4.72, 3.24, 22.86], [-1.64, 8.06, 22.61], [7.13, 3.64, 22.48], [2.22, 3.5, 22.74], [-0.55, 6.01, 22.9], [7.98, 1.24, 22.97], [3.3, 0.93, 22.9], [4.89, 6.87, 24.36], [2.41, 6.97, 25.02], [8.94, 2.4, 25.01], [8.07, 4.6, 24.37], [1.59, 9.18, 24.24], [7.14, 6.88, 25.41], [3.57, 2.45, 25.52], [1.64, 2.05, 24.38], [6.07, 1.85, 24.31], [-2.14, 7.33, 43.91], [2.12, 6.57, 43.87], [-3.21, 9.18, 42.94], [4.86, 0.07, 42.89], [6.74, 5.97, 43.02], [2.88, 7.89, 42.87], [4.92, 6.22, 43.0], [-0.05, 6.74, 42.8], [4.24, 8.94, 42.14], [6.99, 6.77, 41.34], [2.23, 7.07, 41.25], [-0.71, 8.69, 41.45], [4.82, 6.77, 40.32], [6.24, 1.66, 40.19], [4.78, 3.21, 40.15], [1.53, 5.62, 40.11], [3.31, 4.74, 40.25], [1.37, 9.08, 40.12], [4.17, 8.72, 39.03], [6.91, 6.86, 38.86], [1.99, 6.78, 38.65], [-0.81, 8.76, 38.65], [6.39, 9.04, 37.56], [4.99, 0.12, 37.51], [6.41, 5.59, 37.47], [3.14, 7.9, 37.47], [4.56, 6.43, 37.42], [-0.11, 6.77, 37.37], [4.28, 9.03, 36.28], [7.08, 7.04, 36.27], [2.17, 7.05, 35.97], [-0.63, 9.03, 35.96], [4.79, 6.76, 34.87], [6.2, 1.81, 34.82], [4.77, 3.28, 34.78], [1.5, 5.59, 34.78], [3.35, 4.75, 34.73], [1.48, 9.04, 34.69], [4.1, 8.76, 33.59], [6.9, 6.78, 33.59], [1.99, 6.78, 33.27], [-0.81, 8.76, 33.28], [6.39, 9.04, 32.18], [4.99, 0.12, 32.13], [6.41, 5.59, 32.09], [3.14, 7.9, 32.09], [4.56, 6.43, 32.04], [-0.11, 6.77, 32.0], [4.29, 9.04, 30.91], [7.07, 7.04, 30.89], [2.19, 7.05, 30.57], [-0.61, 9.0, 30.63], [4.79, 6.76, 29.5], [6.19, 1.82, 29.49], [4.77, 3.29, 29.4], [1.49, 5.59, 29.39], [3.35, 4.77, 29.34], [1.52, 9.07, 29.33], [4.07, 8.76, 28.25], [6.96, 6.84, 28.16], [1.91, 6.8, 27.83], [-0.71, 8.76, 28.0], [6.35, 9.01, 26.88], [5.01, 0.14, 26.75], [6.35, 5.6, 26.75], [3.16, 7.9, 26.7], [4.54, 6.45, 26.88], [-0.22, 6.87, 26.66], [4.35, 8.95, 25.53], [-0.72, 8.97, 25.33], [4.41, 2.7, 43.91], [8.67, 1.94, 43.87], [3.33, 4.55, 42.94], [8.13, 4.7, 42.89], [3.47, 1.34, 43.02], [-0.39, 3.26, 42.87], [1.64, 1.59, 43.0], [6.5, 2.12, 42.8], [0.97, 4.31, 42.14], [3.72, 2.14, 41.34], [8.77, 2.44, 41.25], [5.83, 4.06, 41.45], [1.54, 2.14, 40.32], [-0.31, 6.28, 40.19], [-1.77, 7.84, 40.15], [8.07, 1.0, 40.11], [0.04, 0.11, 40.25], [7.91, 4.45, 40.12], [0.9, 4.09, 39.03], [3.64, 2.23, 38.86], [8.54, 2.15, 38.65], [5.74, 4.14, 38.65], [3.11, 4.41, 37.56], [-1.56, 4.75, 37.51], [3.14, 0.96, 37.47], [-0.13, 3.28, 37.47], [1.29, 1.81, 37.42], [6.43, 2.14, 37.37], [1.01, 4.41, 36.28], [3.81, 2.42, 36.27], [8.71, 2.42, 35.97], [5.91, 4.41, 35.96], [1.52, 2.14, 34.87], [-0.35, 6.43, 34.82], [-1.77, 7.9, 34.78], [8.05, 0.96, 34.78], [0.08, 0.12, 34.73], [8.02, 4.42, 34.69], [0.83, 4.13, 33.59], [3.63, 2.15, 33.59], [8.54, 2.15, 33.27], [5.74, 4.14, 33.28], [3.11, 4.41, 32.18], [-1.56, 4.75, 32.13], [3.14, 0.96, 32.09], [-0.13, 3.28, 32.09], [1.29, 1.81, 32.04], [6.43, 2.14, 32.0], [1.02, 4.41, 30.92], [3.8, 2.43, 30.9], [8.74, 2.42, 30.57], [5.92, 4.4, 30.6], [1.52, 2.14, 29.5], [-0.37, 6.41, 29.44], [-1.76, 7.91, 29.44], [8.02, 0.97, 29.39], [0.09, 0.12, 29.36], [8.03, 4.39, 29.31], [0.83, 4.12, 28.24], [3.66, 2.17, 28.22], [8.5, 2.12, 27.84], [5.78, 4.15, 27.93], [3.03, 4.47, 26.78], [-1.56, 4.71, 26.82], [3.11, 0.96, 26.78], [-0.09, 3.23, 26.72], [1.23, 1.71, 26.88], [6.39, 2.19, 26.54], [0.99, 4.3, 25.51], [5.75, 4.58, 25.16]], "largest_force_eV_per_A": 0.074}, "notes_on_the_results": {"warnings": ["LaGaO₃'s bare levels, and so the dipole, are those of its partly filled plane, and may be far from a real surface's. So may the line-up, where the crystals hardly bond.", "The joined cell has rearranged, moving an atom of O in La₂O₃ by 2.3 Å, and another search could end elsewhere."]}, "run_times": ["structure search with the learned potential PET-MAD and D3 (240 atoms): 1,340 s on 16 vCPUs (AMD EPYC).", "r²SCAN+rVV10 potentials and edges of a bulk crystal in our DFT code, 2 runs (20 to 40 atoms): 6 to 14 s each on 16 vCPUs (AMD EPYC).", "HSE06 band edges of a bulk crystal in our DFT code, 2 runs (20 to 40 atoms): 12 to 18 s each on 60 vCPUs (AMD EPYC).", "r²SCAN+rVV10 relaxation of a slab in our DFT code, 7 runs (100 to 240 atoms): 84 to 1,278 s each on 16 vCPUs (AMD EPYC, Intel Xeon).", "r²SCAN+rVV10 single point of a slab in our DFT code, 7 runs (100 to 240 atoms): 37 to 597 s each on 16 vCPUs (AMD EPYC, Intel Xeon)."]}